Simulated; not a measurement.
{"formula": "BaNb5O13", "space_group": "Pbcm", "property": "Bader charges", "method": {"name": "r²SCAN, with Bader's analysis of the density", "program": "our DFT code", "known_error": "In our tests on over 100 crystals, our DFT code's and VASP's mean charges of an element differed by 0.01 e in the median, and by about 0.3 e at most, in perchlorates, where our DFT code's match a calculation with all the electrons."}, "notes": ["Sites are numbered by element in the order of the structure's list, and are given only where an element's atoms differ by 0.05 e or more.", "A Bader charge is not an oxidation state: in a salt it's usually smaller, and in an alloy it also counts how the atoms share the space.", "Our own script averages the atoms' charges, and gives any maximum of the density on a bond between two like atoms of a non-metal or metalloid to those atoms.", "Electrons between the atoms, as in an electride, count as an atom's unless the density has a maximum there.", "The remaining notes are on the crystal's structure and ground state.", "Without a U, r²SCAN can turn an insulating oxide or halide with moments into a metal.", "r²SCAN can give a metal moments that are too large, or that the real one lacks, and can choose the wrong order."], "caution": "The crystal's structure or ground state is in some doubt; see the notes after the results.", "structure": {"cell": {"a": 5.693, "b": 10.853, "c": 16.65}, "sites": [["Ba", "4d", 0.22, 0.1698, 0.25], ["Nb", "4c", 0.3222, 0.25, 0], ["Nb", "8e", 0.173, 0.5606, 0.0772], ["Nb", "8e", 0.3322, 0.6351, 0.636], ["O", "4d", 0.3753, 0.8369, 0.25], ["O", "8e", 0.0844, 0.5172, 0.6432], ["O", "8e", 0.1241, 0.7144, 0.1278], ["O", "8e", 0.1309, 0.1053, 0.5044], ["O", "8e", 0.3603, 0.626, 0.5119], ["O", "8e", 0.3988, 0.2482, 0.1121], ["O", "8e", 0.4187, 0.0011, 0.6374]], "relaxed_in": "r²SCAN", "starting_structure": "a guess, made by putting other elements into another crystal's structure, and relaxing or resizing it with learned potentials"}, "values": {"mean_charges_e": {"Ba": 1.7, "Nb": 2.82, "O": -1.21}, "charges_of_unlike_sites_e": {"Nb1": 2.85, "Nb2": 2.82, "Nb3": 2.79, "O1": -1.22, "O2": -1.22, "O3": -1.2, "O4": -1.24, "O5": -1.24, "O6": -1.22, "O7": -1.16}, "mean_basin_volumes_Å3": {"Ba": 25.9, "Nb": 9.4, "O": 14.0}}, "ground_state": {"method": "r²SCAN", "program": "our DFT code", "energy_above_hull_meV_per_atom": 2, "magnetic_order": "ferromagnetic", "kind_of_order_is_decided_in_this_method": false}, "notes_on_the_results": {"notes": ["The remaining notes are on the crystal's structure and ground state.", "The magnetic order is undecided, since a rougher run with opposed spins, which are slight within the atomic spheres, ended near or below parallel spins and wasn't followed up."]}, "run_times": {"this_property": ["Our DFT code, r²SCAN single point with Bader charges (76 atoms, 135 k-points, spin-polarised): 7.1 min on 16 vCPUs (AMD EPYC)."]}}